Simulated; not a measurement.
{"formula": "Cs2NaGdSb2", "space_group": "Ibam", "property": "band gap", "method": {"name": "HSE06, without phonons or spin–orbit coupling, but for the values that name the coupling", "program": "dft", "known_error": "In our tests on 150 semiconductors to which it gave 1 to 4 eV, HSE06 missed the measured gap by 0.3 eV on average, and was up to about 1 eV too narrow in ionic ones."}, "notes": ["Whether the gap is direct is judged in the zone of the magnetic cell, which is twice as large as the crystal's primitive cell and folds its bands.", "That is with the moments along c, and is only an estimate, since a magnet's band edges may be other states in the two methods.", "The remaining notes are on the crystal's structure and ground state.", "r²SCAN+rVV10 can choose the wrong magnetic order, or give one to a crystal that really has none."], "structure": {"cell": {"a": 7.6, "b": 17.305, "c": 7.606}, "sites": [["Cs", "8j", 0.2165, 0.1797, 0], ["Na", "4a", 0, 0, 0.25], ["Gd", "4b", 0.5, 0, 0.25], ["Sb", "8j", 0.229, 0.4053, 0]], "relaxed_in": "r²SCAN+rVV10", "starting_structure": "a guess, made by putting other elements into another crystal's structure, and relaxing or resizing it with learned potentials"}, "values": {"band_gap_eV": 1.72, "gap_type": "indirect, but nearly direct", "least_direct_gap_eV": 1.74, "band_gap_with_spin_orbit_eV": 1.69}, "ground_state": {"method": "r²SCAN+rVV10", "program": "dft", "energy_above_hull_meV_per_atom": 0, "band_gap_eV": 1.46, "band_gap_with_spin_orbit_eV": 1.43, "magnetic_order": "antiferromagnetic"}, "notes_on_the_results": {"notes": ["The gap with spin–orbit coupling is HSE06's, less the 0.03 eV that the coupling takes from the gap in r²SCAN+rVV10 on this structure."]}, "run_times": {"this_property": ["HSE06 single point with band energies (24 atoms, 9 k-points, bands at 6 k-points, spin-polarised): 1.7 min on 32 vCPUs (Intel Xeon).", "PBEsol+U single point (24 atoms, 3 k-points, spin-polarised): 21 s on 4 vCPUs (Intel Xeon).", "HSE06 single point (24 atoms, 9 k-points, spin-polarised): 50 s on 32 vCPUs (Intel Xeon).", "Together these used 82 vCPU-minutes."]}}